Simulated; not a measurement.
{"property": "binding of a point defect to a dislocation", "host": "Mo", "host_structure": "bcc", "dislocation": "1/2⟨111⟩ 71° mixed dislocation", "burgers_vector": "1/2⟨111⟩, 2.71 Å long", "line": "⟨111⟩", "glide_plane": "{110}", "defect": "Hf in place of Mo", "series": ["Substitutes for Mo, and its vacancy, at the 1/2⟨111⟩ 71° mixed dislocation in Mo, by defect", "Hf in place of Mo at the dislocations of Mo, by dislocation", "Substitutional Hf at the 1/2⟨111⟩ 71° mixed dislocation in bcc elements, by host"], "definition": "The defect's energy in the perfect crystal less that at its best place found at the core, each over the same cell without it, so that a positive value means attraction. The defect is defined by the atoms added and removed, and may take any shape.", "cell": "A periodic cell of 609 atoms, 8.1 Å long along the line, has two straight dislocations of opposite sign. Each lies 22 Å from the nearest other, and the cell was strained to cancel its mean normal stresses across the line, which leaves shear stresses of up to 0.6 GPa. One dislocation takes the defect.", "method": "Plane-wave PAW DFT in our DFT code, at 0 K, with no vibrations or spin–orbit coupling. Every run has a cutoff of 330 eV (the middle of its fade, and below the program's default for many elements) and Gaussian smearing of 0.25 eV. PBEsol relaxed the structures, at its own lattice. The values in r²SCAN and RPBE are single points on those, scaled to each one's own volume. Each supercell's energy follows our DFT code's search for lower electronic states, magnetic ones included. The reference is a perfect supercell of 216 atoms with the same length along the line. Forces are under 0.02 eV/Å, with the atoms over 11 Å across the line from the defect held, on a 1×1×2 k-mesh that is shifted by a quarter step. Half-shifted meshes of 2×2×8 and 3×3×8 in the two cells, run from the same moments with no new search, change PBEsol's binding by +0.09 eV, which is added to each method's value. They also decide between places within 0.08 eV.", "search": "At the core the learned potential PET-MAD made 33 relaxations, from unlike sites and from random leaps. DFT relaxed 5 structures: the lowest of those and some sites picked for their strain or bonding. The perfect crystal was searched likewise, with 1 in DFT.", "known_errors": "This kind of calculation narrowly missed its check against measurements. r²SCAN gave 9 of 13 bindings within a factor of 1.5 (median error 18%), while H in Al, N in Fe, O in Ta and Ag in Al were 36 to 70% too weak. Differences between like cases had 13 of 16 signs right, but a median error of 53%, where 50% was allowed. That covers only the hosts Al, Fe, Ni, Cu, Ag, Ta and W. In a test with embedded-atom potentials, this cell bound a vacancy 9% more strongly in W and 9% more strongly in Fe than a cell over twice as wide. In 5 DFT repeats, a line at least half as long again changed the binding by 0.015 eV (3%) on average. In 11 random cases, a search twice as wide and from another seed changed none by over 0.03 eV (3%). On nine bindings in Al, Cu, Mo and W, eight of them in smaller cells, r²SCAN in VASP differed by 0.012 eV (2%) on average, and by at most 0.035 eV (9%). On 27 in Al, Nb and Ta it differed by 0.029 eV (4%) on average, and most for Fe, whose moments differed too: by 0.12 eV (14%) in Ta, and by 0.23 eV in Nb, where our DFT code found no binding. In 58 tests of r²SCAN, PBEsol and RPBE on small cells, these settings gave forces within 0.5% of those at 600 eV with the default cores.", "binding_energy_eV": {"PBEsol": 0.59, "r²SCAN": 0.65, "RPBE": 0.63}, "agreement": "All find attraction. They span 0.06 eV, or 10% of their mean size.", "by_place": {"about": "PBEsol's binding at each unlike place that it relaxed, on the relaxations' mesh, plus the finer meshes' change of the best place's binding. So the other rows can be 0.1 eV off.", "columns": ["x from the core's middle (Å)", "y", "the clean site's volume (% over the crystal's)", "nearest atoms", "binding (eV)"], "rows": [[-1.4, 1.8, 12.4, "14 Mo at 2.76–3.44 Å", 0.59], [0.0, 3.9, 7.5, "14 Mo at 2.77–3.27 Å", 0.38], [-18.5, 0.2, 0.0, "14 Mo at 2.75–3.15 Å", 0.07, "between the dislocations"], [0.0, -2.7, -4.9, "14 Mo at 2.63–3.10 Å", -0.29], [1.1, -0.4, -3.1, "10 Mo at 2.51–3.06 Å", -0.48]]}, "structures_in_PBEsol": {"about": "Of the main states. Atoms are given in Å from the guest, with z along the line, and at the core y normal to {110}. The crystal's nearest neighbours are 2.71 Å apart. A Löwdin charge depends on its basis, and suits only a comparison of the two places.", "clean_core": {"atoms_unlike_the_crystal's_by_common_neighbour_analysis_in_2.71_ang_of_line": {"other": 4}}, "at_the_core": {"ang_from_the_core's_middle": 2.3, "side": "away from the extra half-plane (stretched)", "clean_site's_Voronoi_volume_percent_over_the_crystal's": 12.4, "nearest_atoms": "14 Mo at 2.76–3.44 Å", "ang_off_its_site": 0.14, "host_atoms_that_moved_over_0.3_bonds": 0, "Lowdin_charge_e": -0.07, "moment_added_to_the_cell_muB": 0.0, "atoms": ["Hf 0.00 0.00 0.00", "Mo 0.26 -2.45 -1.25", "Mo 1.49 2.19 -0.80", "Mo -0.11 0.06 2.78", "Mo -1.35 2.26 0.93", "Mo -0.10 0.03 -2.79", "Mo 0.22 -2.42 1.52", "Mo -2.91 0.16 -1.01", "Mo -2.09 -2.18 0.68", "Mo -1.33 2.21 -1.80", "Mo 1.46 2.14 1.94", "Mo 3.06 0.08 1.19", "Mo -2.89 0.16 1.70", "Mo 3.04 0.08 -1.53", "Mo 2.53 -2.30 -0.36", "Mo -2.08 -2.16 -2.03"]}, "in_the_perfect_crystal": {"nearest_atoms": "14 Mo at 2.76–3.14 Å", "ang_off_its_site": 0.0, "host_atoms_that_moved_over_0.3_bonds": 0, "Lowdin_charge_e": -0.17, "moment_added_to_the_cell_muB": 0.0, "atoms": ["Hf 0.00 0.00 0.00", "Mo 0.00 0.00 2.76", "Mo 0.00 0.00 -2.76", "Mo -2.60 0.00 -0.92", "Mo 2.60 0.00 0.92", "Mo -1.30 2.25 0.92", "Mo 1.30 2.25 -0.92", "Mo -1.30 -2.25 0.92", "Mo 1.30 -2.25 -0.92", "Mo -2.57 0.00 1.81", "Mo 2.57 0.00 -1.81", "Mo 1.28 -2.22 1.81", "Mo -1.28 2.22 -1.81", "Mo -1.28 -2.22 -1.81", "Mo 1.28 2.22 1.81"]}}, "run_times": ["PBEsol relaxation of the host alone in the dipole's cell, with a search for lower electronic states, in our DFT code (609 atoms): 175 s on one H200.", "a search of a defect's sites and shapes, with the learned potential PET-MAD, 2 runs (216 to 609 atoms): 75 to 158 s each on 16 vCPUs (AMD EPYC).", "PBEsol relaxation of the defect in the dipole's cell, with a search for lower electronic states, in our DFT code, 5 runs (609 atoms): 168 to 207 s each on one H100.", "PBEsol single point of the host alone in the dipole's cell, on a finer mesh, in our DFT code (609 atoms): 94 s on one H100.", "PBEsol single point of the defect in the dipole's cell, on a finer mesh, in our DFT code (609 atoms): 119 s on one H100.", "r²SCAN single point of the defect in the dipole's cell, with a search for lower electronic states, in our DFT code (609 atoms): 276 s on one H100.", "r²SCAN single point of the host alone in the dipole's cell, with a search for lower electronic states, in our DFT code (609 atoms): 256 s on one H100.", "RPBE single point of the defect in the dipole's cell, with a search for lower electronic states, in our DFT code (609 atoms): 153 s on one H100.", "RPBE single point of the host alone in the dipole's cell, with a search for lower electronic states, in our DFT code (609 atoms): 140 s on one H200.", "PBEsol relaxation of the host alone in the perfect supercell, with a search for lower electronic states, in our DFT code (216 atoms): 694 s on 16 vCPUs (AMD EPYC).", "PBEsol relaxation of the defect in the perfect supercell, with a search for lower electronic states, in our DFT code (216 atoms): 1,988 s on 16 vCPUs (Intel Xeon).", "PBEsol single point of the host alone in the perfect supercell, on a finer mesh, in our DFT code (216 atoms): 24 s on one H100.", "PBEsol single point of the defect in the perfect supercell, on a finer mesh, in our DFT code (216 atoms): 26 s on one H200.", "r²SCAN single point of the defect in the perfect supercell, with a search for lower electronic states, in our DFT code (216 atoms): 2,067 s on 16 vCPUs (AMD EPYC).", "r²SCAN single point of the host alone in the perfect supercell, with a search for lower electronic states, in our DFT code (216 atoms): 1,395 s on 16 vCPUs (AMD EPYC).", "RPBE single point of the defect in the perfect supercell, with a search for lower electronic states, in our DFT code (216 atoms): 974 s on 16 vCPUs (Intel Xeon).", "RPBE single point of the host alone in the perfect supercell, with a search for lower electronic states, in our DFT code (216 atoms): 748 s on 16 vCPUs (AMD EPYC)."]}